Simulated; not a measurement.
{"step": "Si–O + a free H atom → Si• + H–O", "site": "one of the stack's own Si–O bonds", "place": "1.3 Å into the amorphous SiO₂ from interface 1, the Ga face, (0001), of GaN under SiO₂", "stack": "SiO₂ on the polar faces of GaN", "series": ["the reactions of one bond (at Si185–O153, one of the stack's own Si–O bonds) in a stack of SiO₂ on the polar faces of GaN, by the reagent"], "model": "The clean cell has 266 atoms and is 11.5 × 11.5 Å in the plane. It repeats 12 Å of GaN and 13 Å of amorphous SiO₂, with no vacuum. In the plane the GaN has r²SCAN's lattice constant (a = 3.184 Å). The film is one small, fully bonded network of about 2.3 g/cm³, which stands in for the glass. Interface 1 has 12 Ga–O bonds to the film. Interface 2 has seven N–Si and four N–Ga bonds to the film, with four Ga atoms in the film beside it. Both faces' bonding was chosen by counting electrons, to fill every bond and to offset the crystal's polarisation. The cell has one threefold Ga atom and three threefold O atoms. The cell is one of 48 networks that were annealed by switching bonds under a model of springs, with six H atoms on chosen sorts of site. The learned potential PET-MAD relaxed the lowest, and r²SCAN chose among eight for a low energy, a clean gap, a small field in the channel and a usual density. The cell was aged until 47 anneals and pushes with PET-MAD proposed nothing that r²SCAN put 0.01 eV lower. r²SCAN then relaxed its atoms and its period. A real interface has many local structures, and this is only one.", "method": "Plane-wave PAW DFT, with waves that fade out about a cutoff of 510 eV and end at 561, the one k-point (¼, ¼, ¼) and 0.01 eV of Gaussian smearing. A model of springs sketched routes for this step, with its possible partners and the sides from which they meet. PET-MAD and another learned potential followed those, and proposed 2 routes. The meta-GGA r²SCAN took a single point at each one's top, and relaxed the ends of each, with all atoms free in a fixed lattice.", "no_result": "No barrier could be calculated, as no route that was tried had both two stable ends and a converged band.", "each_route_in_r²SCAN": ["Its start had the H atom bonded to the stack, and not free.", "Its start had the H atom bonded to the stack, and not free."], "what_one_route's_ends_relaxed_to_in_r²SCAN": {"start": [{"atom": "H267", "bonds_angstrom": {"Ga136": 1.541}}, {"atom": "O153", "bonds_angstrom": {"Si185": 1.674, "Ga150": 1.945, "Ga136": 2.051}, "bond_angles_degrees": [88.5, 113.1, 113.6]}, {"atom": "Si185", "bonds_angstrom": {"O238": 1.609, "O228": 1.619, "O243": 1.621, "O153": 1.674}, "bond_angles_degrees": [104.4, 107.4, 109.2, 109.4, 112.3, 113.9]}], "end": [{"atom": "H267", "bonds_angstrom": {"O153": 0.979}}, {"atom": "O153", "bonds_angstrom": {"H267": 0.979, "Si185": 1.717, "Ga150": 2.005}, "bond_angles_degrees": [116.2, 119.7, 120.9]}, {"atom": "Si185", "bonds_angstrom": {"O238": 1.586, "O243": 1.608, "O228": 1.609, "O153": 1.717}, "bond_angles_degrees": [99.8, 105.3, 108.5, 112.3, 113.4, 116.1]}]}, "run_times": ["r²SCAN relaxation (266 atoms): 59 s on 16 vCPUs (AMD EPYC).", "r²SCAN single point with a search for lower states in the DFT code (266 atoms): 203 s on 16 vCPUs (AMD EPYC).", "sketches of the reaction's routes from a model of springs: 3 s on 2 vCPUs (AMD EPYC).", "searches for saddles and their ends with a learned potential, and not DFT (267 atoms): 30 s on one shared H100.", "r²SCAN single point, 2 runs (267 atoms): 174 to 249 s each on 16 vCPUs (Intel Xeon).", "r²SCAN relaxation of a reaction's end in the DFT code, 4 runs (267 atoms): 288 to 1,456 s each on 16 vCPUs (AMD EPYC, Intel Xeon).", "search of the reaction's routes with the learned potential PET-MAD (267 atoms): 1,074 s on 16 vCPUs (AMD EPYC)."]}